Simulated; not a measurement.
{"material": "amorphous La₄₅Si₃₉Al₁₆ oxide", "family": "silicate, aluminate and oxynitride glasses", "design": {"Al": 16, "Mg": 0, "Sr": 0, "La": 45, "Y": 0, "Sc": 0, "Ta": 0, "Ti": 0, "nitrogen": 0}, "nominal_atomic_percent": {"La": 16.7, "Si": 14.47, "Al": 5.94, "O": 62.89}, "method": "One small cell of this glass, which a learned potential quenched from the melt. r²SCAN in the DFT code relaxed the atoms without spin, in a cell whose volume the potential had set, and HSE06 was run on the result. A gap lies between a cell's highest filled and lowest empty levels at Γ, so tail and defect states count. The formation energy is from the elements' crystals and O₂ and N₂ molecules, with no correction. The quench is many orders of magnitude faster than any real melt's, and the glass has no hydrogen or pores, so a deposited film may be denser or lighter. This composition may crystallise or unmix when it is really melted.", "check_against_measurements": "None of these values has been checked against measurements.", "atoms_in_the_cell": {"Al": 4, "La": 14, "O": 51, "Si": 12}, "shows_crystalline_order": false, "formation_energy_ev_per_atom": -3.36, "r2scan_gap_ev": 4.623, "hse06_gap_ev": 5.773, "relaxation": {"converged": true, "steps": 6, "energy_change_ev": -0.134, "largest_force_left_ev_per_angstrom": 0.055}, "structure_from_the_learned_potential": {"cubic_cell_side_angstrom": 10.615, "positions_angstrom": {"Al": [[6.985, 9.474, 1.181], [2.432, 8.59, 8.051], [3.304, 7.875, 0.319], [7.979, 8.706, 8.93]], "La": [[8.43, 6.514, 1.186], [0.199, 5.7, 5.223], [1.995, 1.636, 3.558], [3.722, 5.081, 1.892], [0.305, 9.48, 5.281], [1.992, 4.24, 8.628], [3.913, 8.222, 4.861], [7.338, 0.466, 6.533], [5.349, 6.343, 9.112], [8.773, 4.398, 8.539], [0.101, 0.796, 8.697], [9.014, 1.425, 2.832], [4.032, 1.406, 10.02], [7.141, 4.298, 4.807]], "O": [[3.165, 10.223, 8.134], [8.51, 9.407, 4.751], [0.518, 5.451, 2.472], [8.879, 2.081, 9.478], [3.133, 7.483, 9.22], [3.443, 9.594, 0.537], [4.513, 4.19, 8.367], [4.967, 3.601, 0.557], [4.9, 10.321, 6.036], [7.607, 2.094, 4.472], [0.164, 2.846, 1.947], [10.26, 7.784, 1.515], [7.385, 2.538, 0.915], [4.157, 5.93, 4.215], [5.589, 10.279, 1.786], [4.813, 3.883, 5.741], [6.695, 2.901, 7.174], [3.096, 3.706, 3.781], [7.458, 8.415, 2.518], [6.736, 4.726, 2.267], [0.313, 5.828, 8.048], [9.11, 4.01, 6.085], [8.711, 10.184, 8.406], [6.35, 1.053, 9.505], [1.043, 7.55, 3.876], [0.204, 3.035, 7.612], [4.882, 7.107, 6.86], [2.309, 0.632, 5.827], [2.361, 4.966, 6.073], [4.199, 1.855, 7.367], [8.145, 0.172, 0.761], [9.991, 7.584, 6.477], [9.874, 4.767, 0.227], [6.552, 7.686, 4.962], [0.42, 3.015, 4.817], [7.078, 4.92, 10.263], [9.696, 1.166, 6.329], [6.936, 8.461, 7.536], [7.161, 5.838, 6.937], [9.054, 7.288, 9.029], [3.494, 1.274, 1.703], [0.183, 0.233, 3.462], [1.962, 2.016, 9.38], [1.891, 4.394, 0.494], [8.703, 6.635, 3.967], [2.242, 8.322, 6.344], [3.341, 9.841, 3.271], [4.688, 6.824, 0.636], [0.708, 8.63, 8.52], [2.261, 7.177, 1.535], [7.098, 8.373, 10.427]], "Si": [[10.37, 7.367, 8.048], [3.992, 10.341, 1.901], [7.679, 1.392, 10.334], [7.913, 8.068, 4.055], [0.842, 7.116, 2.319], [6.519, 3.93, 0.857], [3.624, 0.407, 6.75], [6.467, 7.255, 6.556], [0.437, 4.273, 1.236], [5.129, 3.215, 7.226], [10.174, 2.723, 6.13], [3.53, 4.658, 5.024]]}}, "structure_relaxed_by_dft": {"cubic_cell_side_angstrom": 10.615, "positions_angstrom": {"Al": [[6.985, 9.457, 1.176], [2.461, 8.58, 8.025], [3.284, 7.872, 0.325], [8.015, 8.694, 8.95]], "La": [[8.45, 6.506, 1.239], [0.226, 5.686, 5.208], [2.001, 1.639, 3.546], [3.71, 5.067, 1.915], [0.309, 9.496, 5.281], [2.019, 4.229, 8.607], [3.961, 8.241, 4.85], [7.326, 0.437, 6.634], [5.355, 6.339, 9.148], [8.792, 4.429, 8.56], [0.148, 0.818, 8.68], [9.02, 1.426, 2.809], [4.053, 1.381, 10.01], [7.108, 4.267, 4.821]], "O": [[3.13, 10.244, 8.142], [8.506, 9.404, 4.761], [0.479, 5.467, 2.458], [8.887, 2.073, 9.465], [3.134, 7.484, 9.223], [3.399, 9.598, 0.527], [4.508, 4.17, 8.385], [4.978, 3.629, 0.547], [4.882, 10.337, 6.061], [7.633, 2.153, 4.44], [0.175, 2.855, 1.935], [10.264, 7.815, 1.513], [7.357, 2.51, 0.862], [4.155, 5.936, 4.209], [5.566, 10.254, 1.727], [4.81, 3.906, 5.752], [6.652, 2.856, 7.162], [3.067, 3.72, 3.81], [7.436, 8.42, 2.543], [6.801, 4.682, 2.263], [0.33, 5.828, 8.054], [9.087, 4.007, 6.123], [8.745, 10.163, 8.411], [6.384, 0.977, 9.436], [1.033, 7.556, 3.877], [0.231, 3.031, 7.59], [4.885, 7.139, 6.897], [2.277, 0.621, 5.818], [2.377, 4.976, 6.106], [4.128, 1.878, 7.349], [8.145, 0.149, 0.73], [10.0, 7.559, 6.457], [9.869, 4.753, 0.209], [6.558, 7.682, 5.003], [0.377, 3.029, 4.805], [7.098, 4.928, 10.263], [9.68, 1.172, 6.342], [6.954, 8.477, 7.563], [7.157, 5.859, 7.013], [9.084, 7.28, 9.016], [3.5, 1.279, 1.681], [0.177, 0.262, 3.482], [1.978, 2.051, 9.398], [1.89, 4.415, 0.485], [8.68, 6.628, 3.938], [2.297, 8.323, 6.315], [3.324, 9.848, 3.267], [4.668, 6.824, 0.65], [0.723, 8.639, 8.464], [2.261, 7.179, 1.559], [7.124, 8.337, 10.439]], "Si": [[10.386, 7.364, 8.024], [3.962, 10.344, 1.89], [7.68, 1.362, 10.3], [7.905, 8.065, 4.076], [0.832, 7.134, 2.318], [6.535, 3.921, 0.846], [3.588, 0.41, 6.746], [6.466, 7.266, 6.598], [0.437, 4.278, 1.219], [5.092, 3.206, 7.225], [10.151, 2.724, 6.122], [3.527, 4.679, 5.031]]}}, "run_times": ["a learned potential's quench at 7 K/ps in LAMMPS, 4 melts to a run, 4 runs (399 to 404 atoms): 4,509 to 4,638 s each on 4 vCPUs (AMD EPYC).", "a learned potential's quench of 6 small cells in LAMMPS (78 atoms): 289 s on 4 vCPUs (AMD EPYC).", "r²SCAN relaxation, 6 runs (78 to 81 atoms): 45 to 65 s each on 16 vCPUs (AMD EPYC, Intel Xeon).", "r²SCAN single point, 6 runs (78 to 81 atoms): 6 to 12 s each on 16 vCPUs (AMD EPYC).", "HSE06 single point, 6 runs (78 to 81 atoms): 15 to 79 s each on 16 vCPUs (AMD EPYC, Intel Xeon)."]}